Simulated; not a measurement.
{"title": "Diffusion of W through NiSi, as an interstitial", "series": ["Guests in NiSi, between the sites", "W in silicides, between the sites"], "method": "Plane-wave PAW DFT in our DFT code, in a neutral periodic cell of the ideal crystal, of fixed size, at 0 K, with no zero-point energy or spin–orbit coupling. The learned potential PET-MAD-S 1.6 proposed starting structures, and gives none of the values. r²SCAN relaxed them with quicker settings: a 2×2×2 k-mesh, a smearing of 0.2 eV, coarser grids, larger cores for a host's late metals, and plane waves that fade out around 390 eV. r²SCAN's energies are single points at those structures, on a 6×6×6 mesh (interpolated from a coarser one) with that cutoff at 510 eV and a search for lower electronic and magnetic states, and are extrapolated from a smearing of 0.1 eV to none. PBEsol, RPBE and optB86b-vdW gave single points on the coarse mesh, with spin only where r²SCAN has moments and with those structures stretched to each one's own lattice, and take r²SCAN's correction for the mesh.", "search": "Since a low form had been set aside, a wider search let a displaced atom go about 5.5 Å from the guest, in place of 4.7. That one isn't kept. In the one that is, the potential found 39 forms and tried 130 paths between them. Over all the searches, r²SCAN made 102 relaxations, screened the saddles that could matter by single points, and made 98 climbing-image elastic bands, from bent starts. No saddle's vibrations were calculated. The search lets the guest push out a host atom that stays near, but adds no other defect to the ideal crystal. This is diffusion through the perfect lattice, while in a real film grain boundaries are often much faster.", "definitions": "The migration barrier is the highest saddle of the lowest path found on which the guest can travel without end, over the defect's lowest form. The highest saddle over the guest's own element is the solution energy plus the barrier. The guest comes from body-centred cubic W. A relaxation volume is by how much the defect would swell the crystal at a fixed shape (which the bulk modulus also assumes), and directions are on the conventional cell's three axes.", "known_errors": "Interstitials' barriers in compounds haven't been checked against measurements. In tests, a final mesh 1.6 times as dense moved 9 barriers by 0.01 eV on average (0.4% of their size, and 0.03 eV at most), and 21 vacancies' formation energies by 0.03 eV on average (1.4% of their size, and 0.13 eV at most). Cells of twice the size moved 14 barriers by 0.09 eV on average (3.0% of their size, and 0.39 eV at most), and 12 vacancies' formation energies by 0.07 eV on average (2.3% of their size, and 0.29 eV at most). VASP in our DFT code's place moved 7 barriers by 0.01 eV on average (0.3% of their size, and 0.02 eV at most), and 4 vacancies' formation energies by 0.01 eV on average (0.3% of their size, and 0.02 eV at most). The search can miss a lower path or form. Of 53 routes that a test searched again, twice as hard and with other potentials, 4 ended with a saddle or a resting form over 0.1 eV lower, and 2 with one that much higher, by up to 23% of the barrier. ", "host": {"name": "NiSi", "structure": "MnP type", "space_group": "Pnma (62)", "r²SCAN lattice constants, Å": [5.113, 3.343, 5.57], "r²SCAN bulk modulus, GPa": 182, "supercell": "96 sites, at least 11.14 Å from their images", "formation energy, eV per atom": {"r²SCAN": -0.47, "PBEsol": -0.59, "RPBE": -0.46, "optB86b-vdW": -0.49}, "r²SCAN mean Bader charges, e": {"Ni": -0.53, "Si": 0.53}, "r²SCAN chemical potentials, in eV from the pure elements'": {"Ni-rich": {"Ni": 0.0, "Si": -0.95}, "Si-rich": {"Ni": -0.95, "Si": 0.0}}}, "values": {"migration barrier, eV": {"r²SCAN": 3.1, "PBEsol": 2.98, "RPBE": 2.93, "optB86b-vdW": 3.04}, "solution energy, eV": {"r²SCAN": 2.67, "PBEsol": 2.73, "RPBE": 2.36, "optB86b-vdW": 2.53}, "highest saddle over the guest's own element, eV": {"r²SCAN": 5.77, "PBEsol": 5.7, "RPBE": 5.29, "optB86b-vdW": 5.57}, "directions": "That barrier is for travel along [0 1 0] or any equivalent.", "migration barrier within the (0 0 1) plane or any equivalent, eV": {"r²SCAN": 3.19, "PBEsol": 3.13, "RPBE": 2.94, "optB86b-vdW": 3.05}, "migration barrier in all three dimensions (an upper bound), eV": {"r²SCAN": 3.51, "PBEsol": 3.34, "RPBE": 3.23, "optB86b-vdW": 3.32}, "with the guest never resting on a host atom's site": {"lowest such form over the lowest of all, eV": {"r²SCAN": 2.3, "PBEsol": 2.25, "RPBE": 2.28, "optB86b-vdW": 2.36}, "migration barrier from that form, eV": {"r²SCAN": 1.15, "PBEsol": 1.18, "RPBE": 0.86, "optB86b-vdW": 0.97}}, "agreement": "r²SCAN, PBEsol, RPBE and optB86b-vdW put the migration barrier from 2.93 to 3.10 eV, a spread of 5% of r²SCAN's value."}, "rates": {"about": "Each is log₁₀ of a rate in s⁻¹, as ν exp(−E/kT) with that functional's energy. ν is 2.2 THz, the frequency in a sine-shaped well of the limiting hop's r²SCAN height, length and mass. That leaves out the entropy and the number of equivalent hops, which can add two or more decades, and an error of 0.1 eV is 0.75 decades at 400 °C.", "one interstitial's passages over the highest saddle": {"100 °C": {"r²SCAN": -29.5, "PBEsol": -27.9, "RPBE": -27.3, "optB86b-vdW": -28.7}, "400 °C": {"r²SCAN": -10.9, "PBEsol": -9.9, "RPBE": -9.6, "optB86b-vdW": -10.4}, "800 °C": {"r²SCAN": -2.2, "PBEsol": -1.6, "RPBE": -1.4, "optB86b-vdW": -1.9}}}, "the lowest form, in r²SCAN": {"form": "The guest is on a site of Ni, 0.2 Å from its centre. An atom of Ni (3.2 Å from the guest) lies off the sites, 2.13 Å from an atom of Si.", "guest's nearest atoms' distances, Å": {"Si": [2.39, 2.46, 2.46, 2.47, 2.47, 2.51, 3.03], "Ni": [2.73, 2.73, 2.73, 2.83]}, "guest's Bader charge, e": 0.15, "guest's Bader volume, Å³": 15.4, "guest's moment, μB": 0.0, "relaxation volume, Å³": 20.7, "atoms around the guest (x y z from it, Å)": "Si 2.06 0.00 -1.21; Si -1.67 -1.76 -0.43; Si -1.67 1.75 -0.43; Si 1.02 -1.64 1.54; Si 1.01 1.65 1.54; Si -0.83 0.00 2.37; Ni 0.07 -1.92 -1.93; Ni 0.07 1.92 -1.93; Ni -2.60 0.00 0.83; Ni 2.67 0.00 0.92; Si -1.13 0.00 -2.82; Ni 0.99 0.00 -3.05; Ni 0.04 3.25 0.24; Ni 0.04 -3.25 0.24"}, "the highest saddle, in r²SCAN": {"on a hop in which": "the guest moves 0.86 Å", "guest's nearest atoms' distances, Å": {"Ni": [2.38, 2.38, 2.53, 2.58, 2.68, 2.91], "Si": [2.41, 2.47, 2.5, 2.67, 2.93, 3.04]}, "guest's Bader charge, e": 0.47, "guest's Bader volume, Å³": 14.5, "guest's moment, μB": 0.0, "relaxation volume, Å³": 23.9, "atoms around the guest (x y z from it, Å)": "Ni 1.52 1.77 0.48; Ni -1.58 1.73 -0.43; Si 0.13 -1.65 -1.74; Si -0.37 1.61 1.85; Si -2.38 -0.18 0.75; Ni 1.34 -2.13 0.28; Ni -1.51 -2.06 -0.35; Si -0.39 -1.94 1.80; Ni 1.17 -0.21 2.40; Ni -1.46 -0.22 -2.51; Si 2.81 -0.22 0.83; Si 2.04 1.41 -1.75; Si 0.25 3.03 -0.96; Ni -1.38 -0.19 3.00; Ni 1.16 -0.20 -3.13"}, "path": {"about": "Energies here are r²SCAN's with the quicker settings, over form A, which is the lowest with the final ones. These hops can be repeated without end, and each round advances the guest by 3.34 Å along [0 1 0] on average.", "forms": {"A": {"energy, eV": 0.0, "form": "The guest is on a site of Ni, 0.2 Å from its centre. An atom of Ni (3.2 Å from the guest) lies off the sites, 2.13 Å from an atom of Si."}, "B": {"energy, eV": 0.44, "form": "The guest is on a site of Ni, 0.02 Å from its centre. An atom of Ni (2.4 Å from the guest) lies off the sites, 2.1 Å from an atom of Si."}, "C": {"energy, eV": 2.23, "form": "The guest lies off the sites, 1.12 Å from the nearest. Empty or shared sites: Si (1.1 Å from the guest), Ni (1.2 Å from the guest). An atom of Si (2.5 Å from the guest) lies off the sites, 2.15 Å from an atom of Ni. An atom of Ni (2.7 Å from the guest) lies off the sites, 2.11 Å from an atom of Si."}, "D": {"energy, eV": 2.9, "form": "The guest is on a site of Si, 0.66 Å from its centre. An atom of Si (2.4 Å from the guest) lies off the sites, 2.18 Å from an atom of Ni."}, "E": {"energy, eV": 2.94, "form": "The guest lies off the sites, 1.36 Å from the nearest. Empty or shared site: Si (1.4 Å from the guest). An atom of Si (2.4 Å from the guest) lies off the sites, 2.22 Å from an atom of Ni."}, "F": {"energy, eV": 2.8, "form": "The guest lies off the sites, 1.69 Å from the nearest."}}, "hops": [{"from": "A", "to": "B", "in which": "an atom of Ni moves 3.06 Å", "top, eV": 2.37}, {"from": "B", "to": "C", "in which": "an atom of Si moves 1.37 Å and the guest moves 1.19 Å", "top, eV": 2.23}, {"from": "C", "to": "D", "in which": "an atom of Ni moves 1.44 Å", "top, eV": 2.96}, {"from": "D", "to": "E", "in which": "the guest moves 0.86 Å", "top, eV": 3.02}, {"from": "E", "to": "F", "in which": "an atom of Si moves 1.41 Å", "top, eV": 2.98}, {"from": "F", "to": "E", "in which": "an atom of Si moves 1.41 Å", "top, eV": 2.98}, {"from": "E", "to": "D", "in which": "the guest moves 0.86 Å", "top, eV": 3.02}, {"from": "D", "to": "C", "in which": "an atom of Ni moves 1.44 Å", "top, eV": 2.96}, {"from": "C", "to": "B", "in which": "an atom of Si moves 1.37 Å and the guest moves 1.19 Å", "top, eV": 2.23}, {"from": "B", "to": "A", "in which": "an atom of Ni moves 3.06 Å", "top, eV": 2.37}]}, "run_times": ["r²SCAN relaxation of the perfect supercell, in our DFT code (96 atoms): 26 s on 16 vCPUs (AMD EPYC).", "r²SCAN single points at the full cutoff, on the fine mesh with a search for lower electronic states, and on the coarse mesh, in our DFT code, 12 runs (96 to 97 atoms): 934 to 1,176 s each on 16 vCPUs (AMD EPYC, Intel Xeon).", "single points in PBEsol, RPBE, optB86b-vdW, in our DFT code, 2 runs (96 to 97 atoms): 66 to 1,278 s each on 8 vCPUs (AMD EPYC, Intel Xeon).", "relaxations of a reference crystal or molecule in each functional, in our DFT code, 8 runs (1 to 8 atoms): 6 to 66 s each on 8 vCPUs (AMD EPYC).", "a search for forms and paths with the learned potential PET-MAD-S 1.6, which only proposes structures, 2 runs (97 atoms): 1,874 to 2,498 s each on 8 vCPUs (AMD EPYC).", "a stretch of the search for the lowest path, which is many r²SCAN relaxations and elastic bands, in our DFT code, 13 runs (97 atoms): 1,747 to 3,138 s each on 16 vCPUs (AMD EPYC, Intel Xeon)."]}